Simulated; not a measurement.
{"formula": "RaReO4", "space_group": "I4_1/a", "property": "orbital make-up of the electronic states", "method": {"name": "r²SCAN, with Löwdin's projections of the states", "program": "our DFT code", "known_error": "In our tests on 61 crystals, our DFT code and VASP agreed within 0.05 eV on a centre and 1 point on a share nine times in ten, but another choice of orbitals often changes a share by 10 to 60% of itself, and typically moves a centre by 0.1 eV, or by 0.3 for an early metal's d and 0.7 for a metal's p."}, "notes": ["Our DFT code projects the states on free atoms' orbitals, made orthogonal by Löwdin's method, and our own script averages over energy, so counts and shares are approximate.", "A shell's centre is the mean energy of the middle 80% of its filled states, over all its element's atoms, and its marks are the means around their 10% and 90% points. Its count includes its share of the bonds, so a formally empty shell has one too.", "What a shell has below the lowest energy that is counted, as in the 2s bands of N, O and F, is left out, so its count can be short.", "Energies are from the valence-band top, and states are counted down to −12 eV. A shell may have gaps between its marks, so its centre is a mean and needn't be a level. Weight in a distant band can pull a mark far out, and the centre too.", "The shares of the highest filled and the lowest empty state are means over any states that are degenerate with them. Those within 0.3 eV can differ, since a flatter band nearby can outweigh that state.", "The rest of the states lies in shells that aren't named, such as most elements' outer s, or in no orbital, as between the atoms. Most metals' empty p shells aren't projected on, so their neighbours' counts and shares take in part of that weight.", "The empty d shell of Ra is projected on for the shares, and not for the counts.", "The d shell of Ra is wide enough to take in part of the neighbours' states, so its weight in the filled states can be too high.", "These states are calculated without spin–orbit coupling, which would split Re 5d.", "The remaining notes are on the crystal's structure and ground state.", "Nearly all the compounds of Ra from which the hull is built are copies of like elements' compounds, so a missing competing phase is likelier than usual.", "The magnetic orders were compared without spin–orbit coupling, which is strong on Re, and can change which is lowest.", "r²SCAN can choose the wrong magnetic order, or give one to a crystal that really has none."], "caution": "The crystal's structure or ground state is in some doubt; see the notes after the results.", "structure": {"origin_choice": 2, "cell": {"a": 5.792, "c": 12.955}, "sites": [["Ra", "4a", 0, 0.25, 0.125], ["Re", "4b", 0, 0.25, 0.625], ["O", "16f", 0.1056, -0.0007, 0.3099]], "relaxed_in": "r²SCAN", "starting_structure": "a guess, made by putting other elements into another crystal's structure, with its cell estimated from like compounds, by learned potentials and a fit to DFT's volumes"}, "values": {"filled_shells": {"Re 5d": {"electrons_per_atom": 4.1, "centre_eV": -6.66, "lower_mark_eV": -7.4, "upper_mark_eV": -2.2}, "O 2p": {"electrons_per_atom": 4.9, "centre_eV": -5.11, "lower_mark_eV": -7.2, "upper_mark_eV": -3.6}}, "shares_within_0.3_eV_of_the_valence_band_top_percent": {"Re 5d": 47, "O 2p": 41, "Ra 6d": 4, "the rest": 8}, "shares_within_0.3_eV_of_the_conduction_band_bottom_percent": {"Re 5d": 53, "O 2p": 35, "Ra 6d": 8, "the rest": 4}, "shares_of_the_highest_filled_state_percent": {"Re 5d": 47, "O 2p": 44, "Ra 6d": 3, "the rest": 7}, "shares_of_the_lowest_empty_state_percent": {"Re 5d": 54, "O 2p": 30, "Ra 6d": 13, "the rest": 3}}, "ground_state": {"method": "r²SCAN", "program": "our DFT code", "energy_above_hull_meV_per_atom": 0, "magnetic_order": "antiferromagnetic"}, "notes_on_the_results": {"notes": ["The remaining notes are on the crystal's structure and ground state.", "Without a U, the gap in r²SCAN of a compound with moments on an open d shell can be several times too narrow."]}, "run_times": {"this_property": ["Our DFT code, r²SCAN single point with density of states, 2 runs (24 atoms, 90 k-points, 528-point k-mesh for the density of states, spin-polarised): 8.3 to 9.6 min each on 16 vCPUs (Intel Xeon).", "Of these, the runs added for the analysis of the shells (methods run: r²SCAN) used 2.2 vCPU-hours.", "Of these, the runs added for the analysis of the band edges (methods run: r²SCAN) used 2.6 vCPU-hours.", "A calculation may also rest on runs that weren't added for it."]}}